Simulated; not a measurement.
{"material": "Im-3m Li(100) on I4₁/a CaZnF₄(001)", "family": "metals on semiconductors and insulators", "design": {"substrate": "CaZnF4", "film": "Li", "fit": 1}, "method": "One abrupt interface between two stoichiometric slabs in vacuum, at 0 K, with the film strained to the substrate. Indices are on the axes of each space group's standard setting. Each crystal was relaxed beforehand in r²SCAN+rVV10 in VASP. The learned potential PET-MAD ranked its faces and endings, and with D3 chose the arrangement, and but for magnetic metals and some other magnets set the film's thinning and inner displacements and each slab's far face, which DFT holds as they are. r²SCAN+rVV10 in our DFT code (PAW, 480 eV, dipole correction) relaxed up to 6 Å on each side of the interface, and the same atoms of each slab alone, for up to three pairs of endings. The values are those of the pair with the highest work of separation less the cost of its two cuts, which is the potential's less what the bare slabs gain in DFT. Band edges are those of the unstrained bulk crystals in HSE06, plus any spin–orbit shift from r²SCAN in VASP, lined up by the atoms' potentials in each slab's middle, and followed to the interface along any field there.", "check_against_measurements": {"summary": "The barriers were compared with published measurements on 249 pairs, whatever face was measured and with a pair's two barriers related by its measured gap, and were 0.45 eV off for electrons and 0.53 for holes (root mean square), with the largest misses on wide gaps. Their differences between two substrates under one metal beat predicting none, though for electrons only narrowly without the gaps of over 5 eV, but those between two metals on one substrate didn't: they were 0.44 eV off against 0.38, though 70% of those measured at 0.2 eV or more had the right sign. The works were compared with those of 62 pairs, mostly from liquid drops on ceramics or glass and then raised by 28% (the median by which the solid metals' calculated surface energies exceed their liquids' measured surface tensions), and were 0.76 J/m² too high on average, most of all on nitrides, SiC and diamond, and their differences were worse than predicting none (1.04 against 0.54 J/m²). The dipole is unchecked. Where two metals' barriers were calculated to differ by 0.65 eV or more, the measured difference was typically a third of that, so a ranking of metals is the calculation's, and may not hold in real contacts. The 25 electron barriers that were calculated at 0.6 eV or less, with 1.5 eV or more for holes, were 0.5 eV too low on average. About a fifth of the library was added after this comparison: most of its magnets, ordered alloys and semimetals, every crystal of over 24 atoms, and those with Pr, Nd or a noble gas. Eleven electron barriers with those metals, seven of them Cr's, were then 0.77 eV off, or 0.43 without Cr on BN, which was 2.2 eV too low. Three more were stopped unfinished.", "properties": {"electron barrier": {"bar": "missed, with an error in a change of substrate of 0.63 eV, against a bar of 0.40 and 1.31 for predicting no change", "least_change_taken_as_resolved": "0.65 eV"}, "hole barrier": {"bar": "missed, with an error in a change of substrate of 0.80 eV, against a bar of 0.40 and 1.71 for predicting no change", "least_change_taken_as_resolved": "0.8 eV"}}, "failed": {"a barrier's change between two metals on one substrate": "an error of 0.44 eV, against a bar of 0.40 and 0.38 for predicting no change", "work of separation": "an error in a change of 1.04 J/m², against a bar of 0.45 and 0.54 for predicting no change"}}, "known_limit": "Against measurements of liquid metals on crystals with a gap, this method's works of separation did worse than predicting no change. They are those of ideal, clean faces, and can be many times the measured ones, above all on diamond, SiC and nitrides. Our DFT code often warns that a k-mesh, which is shifted off Γ, lacks the crystal's symmetry. For 107 bulk crystals with that warning, the HSE06 gaps were within 0.1 eV of VASP's. Its effect on the slabs is untested.", "warnings": ["Nothing tests how far the two crystals would react in time, or whether this interface could be grown. Other faces, endings or oxygen contents can give very different values."], "caution": "Some of these results are doubtful; see the notes after them.", "substrate": {"formula": "CaZnF4", "space_group": "I4_1/a", "lattice_lengths_A": [5.239, 5.239, 10.921], "face": "(001)", "cells_in_the_ending": 1, "outer_planes_before_relaxing": "F₂, CaZn at 1.0 Å, F₂ at 2.0 Å, F₂ at 2.7 Å", "on_the_relaxed_bare_face": "each element's outermost atom lies at a depth of 0.0 Å for F, 0.8 Å for Zn and 1.0 Å for Ca", "hse06_gap_eV": 7.82, "r2scan_rvv10_gap_without_spin_orbit_coupling_eV": 6.02, "spin_orbit_coupling_included": true, "bare_ionisation_energy_eV": 10.4, "bare_electron_affinity_eV": 2.58}, "film": {"formula": "Li", "space_group": "Im-3m", "lattice_lengths_A": [3.474, 3.474, 3.474], "face": "(100)", "cells_in_the_ending": 1, "outer_planes_before_relaxing": "Li, Li at 1.7 Å", "note": "The lattice lengths are the unstrained crystal's, and the bare levels the strained film's.", "bare_work_function_eV": 3.05}, "fit": "9 cells of Li(100) on 4 of CaZnF₄(001), with [010] along [100], in 109.8 Å² and 231 atoms; the film is strained by +0.5% and +0.5% in the plane and −0.8% along its normal", "values": {"electron_barrier_eV": 0.76, "hole_barrier_eV": 7.07, "work_of_separation_J_per_m2": 1.47, "shortest_distance_across_A": 1.78, "interface_dipole_eV": -0.29}, "standard_errors": {}, "definitions": {"electron_barrier_eV": "The substrate's conduction edge less the Fermi level.", "hole_barrier_eV": "The Fermi level less the substrate's valence edge.", "work_of_separation_J_per_m2": "The energy to part the interface into two relaxed slabs, with the film still strained.", "shortest_distance_across_A": "The shortest distance between an atom of the substrate and one of the film.", "interface_dipole_eV": "How far joining raises the film's levels against the substrate's, from where a common vacuum level puts them."}, "search": ["the learned potential PET-MAD, with D3's dispersion, relaxed 32 placings, and has a work of separation of 1.84 J/m² for this one", "CaZnF₄ ends, before relaxing and in one cell of its face, in F₂, CaZn at 1.0 Å, F₂ at 2.0 Å, F₂ at 2.7 Å"], "other_endings": [], "bonding": "shortest distance across 1.78 Å (Li–F, the film's atom first); contacts within 1.17 times their covalent radii and 0.7 Å of both atoms' shortest: Li–F 18.2 per nm² at 1.78–2.03 Å, Li–Zn 2.7 per nm² at 2.49–2.80 Å", "structure": {"cell_A": [[10.479, 0.0, 0.0], [0.0, 10.479, 0.0], [0.0, 0.0, 43.2]], "symbols": "F F Ca Zn F F F F Ca Zn F F F F Ca Zn F F F F Ca Zn F F F F Ca Zn F F F F Ca Zn F F F F Ca Zn F F F F Ca Zn F F F F Ca Zn F F F F Ca Zn F F F F Ca Zn F F F F Ca Zn F F F F Ca Zn F F F F Ca Zn F F F F Ca Zn F F F F Ca Zn F F F F Ca Zn F F F F Ca Zn F F F F Ca Zn F F F F Ca Zn F F F F Ca Zn F F F F Ca Zn F F F F Ca Zn F F F F Ca Zn F F F F Ca Zn F F F F Ca Zn F F F F Ca Zn F F F F Ca Zn F F Li Li Li Li Li Li Li Li Li Li Li Li Li Li Li Li Li Li Li Li Li Li Li Li Li Li Li Li Li Li Li Li Li Li Li Li Li Li Li Li Li Li Li Li Li Li Li Li Li Li Li Li Li Li Li Li Li Li Li Li Li Li Li", "substrate_atoms": 168, "positions_from_the_learned_potential_A": [[4.13, 3.94, 6.6], [1.11, 1.3, 6.6], [2.62, 2.62, 7.61], [10.48, 0.0, 7.41], [3.88, 0.94, 8.45], [1.35, 4.3, 8.45], [1.39, 1.71, 9.36], [3.85, 3.54, 9.36], [2.62, 0.0, 10.26], [10.48, 2.62, 10.32], [0.95, 4.0, 11.27], [4.29, 1.24, 11.27], [1.66, 1.27, 12.04], [3.57, 3.97, 12.04], [0.0, 0.0, 13.04], [2.62, 2.62, 13.04], [1.27, 3.57, 14.03], [3.97, 1.66, 14.03], [3.97, 4.28, 14.77], [1.27, 0.95, 14.77], [0.0, 2.62, 15.77], [2.62, 0.0, 15.77], [3.57, 1.35, 16.76], [1.66, 3.89, 16.76], [4.28, 3.89, 17.5], [0.95, 1.35, 17.5], [2.62, 2.62, 18.5], [0.0, 0.0, 18.5], [3.89, 0.95, 19.49], [1.35, 4.28, 19.49], [1.49, 1.72, 20.55], [3.83, 3.63, 20.32], [2.65, 10.4, 21.26], [0.07, 2.81, 21.12], [0.67, 4.32, 22.18], [4.27, 1.19, 22.27], [1.21, 1.95, 24.4], [3.2, 3.94, 23.08], [10.28, 0.26, 23.98], [2.91, 2.98, 25.03], [0.06, 4.53, 25.57], [6.08, 0.93, 25.9], [4.13, 9.18, 6.6], [1.11, 6.54, 6.6], [2.62, 7.86, 7.61], [10.48, 5.24, 7.41], [3.88, 6.18, 8.45], [1.35, 9.54, 8.45], [1.39, 6.95, 9.36], [3.85, 8.78, 9.36], [2.62, 5.24, 10.26], [10.48, 7.86, 10.32], [0.95, 9.24, 11.27], [4.29, 6.48, 11.27], [1.66, 6.51, 12.04], [3.57, 9.21, 12.04], [0.0, 5.24, 13.04], [2.62, 7.86, 13.04], [1.27, 8.81, 14.03], [3.97, 6.9, 14.03], [3.97, 9.52, 14.77], [1.27, 6.19, 14.77], [0.0, 7.86, 15.77], [2.62, 5.24, 15.77], [3.57, 6.59, 16.76], [1.66, 9.13, 16.76], [4.28, 9.13, 17.5], [0.95, 6.59, 17.5], [2.62, 7.86, 18.5], [0.0, 5.24, 18.5], [3.89, 6.19, 19.49], [1.35, 9.52, 19.49], [1.29, 6.91, 20.17], [3.85, 8.78, 20.34], [2.5, 5.29, 21.25], [0.17, 8.01, 21.28], [0.74, 9.7, 22.21], [4.15, 6.42, 22.33], [1.32, 7.02, 22.74], [3.38, 9.28, 23.29], [10.29, 5.74, 23.76], [2.38, 8.04, 24.73], [9.61, 9.65, 25.93], [5.53, 5.97, 25.57], [9.37, 3.94, 6.6], [6.35, 1.3, 6.6], [7.86, 2.62, 7.61], [5.24, 0.0, 7.41], [9.12, 0.94, 8.45], [6.59, 4.3, 8.45], [6.63, 1.71, 9.36], [9.09, 3.54, 9.36], [7.86, 0.0, 10.26], [5.24, 2.62, 10.32], [6.19, 4.0, 11.27], [9.53, 1.24, 11.27], [6.9, 1.27, 12.04], [8.81, 3.97, 12.04], [5.24, 0.0, 13.04], [7.86, 2.62, 13.04], [6.51, 3.57, 14.03], [9.21, 1.66, 14.03], [9.21, 4.28, 14.77], [6.51, 0.95, 14.77], [5.24, 2.62, 15.77], [7.86, 0.0, 15.77], [8.81, 1.35, 16.76], [6.9, 3.89, 16.76], [9.52, 3.89, 17.5], [6.19, 1.35, 17.5], [7.86, 2.62, 18.5], [5.24, 0.0, 18.5], [9.13, 0.95, 19.49], [6.59, 4.28, 19.49], [6.62, 1.6, 20.25], [9.05, 3.57, 20.28], [7.88, 10.45, 21.16], [5.09, 2.42, 21.0], [6.27, 3.57, 22.18], [9.41, 1.63, 22.29], [6.91, 1.06, 23.05], [8.71, 4.33, 23.05], [5.22, 10.39, 23.94], [7.86, 2.68, 23.39], [6.84, 3.64, 24.94], [8.96, 1.91, 24.99], [9.37, 9.18, 6.6], [6.35, 6.54, 6.6], [7.86, 7.86, 7.61], [5.24, 5.24, 7.41], [9.12, 6.18, 8.45], [6.59, 9.54, 8.45], [6.63, 6.95, 9.36], [9.09, 8.78, 9.36], [7.86, 5.24, 10.26], [5.24, 7.86, 10.32], [6.19, 9.24, 11.27], [9.53, 6.48, 11.27], [6.9, 6.51, 12.04], [8.81, 9.21, 12.04], [5.24, 5.24, 13.04], [7.86, 7.86, 13.04], [6.51, 8.81, 14.03], [9.21, 6.9, 14.03], [9.21, 9.52, 14.77], [6.51, 6.19, 14.77], [5.24, 7.86, 15.77], [7.86, 5.24, 15.77], [8.81, 6.59, 16.76], [6.9, 9.13, 16.76], [9.52, 9.13, 17.5], [6.19, 6.59, 17.5], [7.86, 7.86, 18.5], [5.24, 5.24, 18.5], [9.13, 6.19, 19.49], [6.59, 9.52, 19.49], [6.58, 6.91, 20.24], [9.18, 8.83, 20.32], [7.83, 5.26, 21.11], [5.1, 7.63, 21.17], [6.17, 8.94, 22.26], [9.13, 6.94, 22.21], [6.66, 6.23, 22.9], [8.65, 9.43, 23.18], [5.12, 4.81, 23.68], [7.59, 7.83, 23.37], [6.47, 8.68, 24.95], [8.52, 6.85, 24.96], [7.91, 8.82, 36.6], [9.65, 7.08, 34.76], [7.91, 8.81, 33.11], [9.65, 7.06, 31.44], [7.93, 8.98, 29.66], [9.52, 6.89, 28.39], [8.12, 8.44, 26.02], [0.92, 8.82, 36.6], [2.67, 7.08, 34.76], [0.92, 8.81, 33.11], [2.67, 7.06, 31.44], [0.91, 8.89, 29.66], [2.74, 7.42, 27.83], [0.51, 8.57, 26.49], [4.41, 8.82, 36.6], [6.16, 7.08, 34.76], [4.41, 8.81, 33.11], [6.16, 7.06, 31.44], [4.45, 8.94, 29.61], [6.31, 6.97, 28.5], [5.23, 7.73, 25.94], [7.91, 5.33, 36.6], [9.65, 3.58, 34.76], [7.91, 5.32, 33.11], [9.65, 3.57, 31.44], [7.96, 5.3, 30.04], [9.52, 3.73, 28.21], [7.39, 5.37, 25.8], [0.92, 5.33, 36.6], [2.67, 3.58, 34.76], [0.92, 5.32, 33.11], [2.67, 3.57, 31.44], [1.11, 5.34, 29.67], [2.67, 3.23, 27.93], [1.25, 5.37, 26.59], [4.41, 5.33, 36.6], [6.16, 3.58, 34.76], [4.41, 5.32, 33.11], [6.16, 3.57, 31.44], [4.2, 5.33, 29.69], [6.29, 3.74, 28.54], [4.34, 5.14, 26.7], [7.91, 1.84, 36.6], [9.65, 0.09, 34.76], [7.91, 1.83, 33.11], [9.65, 0.08, 31.44], [7.93, 1.68, 29.62], [9.57, 0.12, 27.55], [7.49, 2.2, 26.09], [0.92, 1.84, 36.6], [2.67, 0.09, 34.76], [0.92, 1.83, 33.11], [2.67, 0.08, 31.44], [0.83, 1.69, 29.56], [2.7, 0.05, 27.62], [0.08, 2.73, 25.62], [4.41, 1.84, 36.6], [6.16, 0.09, 34.76], [4.41, 1.83, 33.11], [6.16, 0.08, 31.44], [4.42, 1.73, 29.69], [6.12, 10.47, 27.54], [4.84, 2.11, 26.51]], "relaxed_positions_A": [[4.13, 3.94, 6.6], [1.11, 1.3, 6.6], [2.62, 2.62, 7.61], [10.48, 0.0, 7.41], [3.88, 0.94, 8.45], [1.35, 4.3, 8.45], [1.39, 1.71, 9.36], [3.85, 3.54, 9.36], [2.62, 0.0, 10.26], [10.48, 2.62, 10.32], [0.95, 4.0, 11.27], [4.29, 1.24, 11.27], [1.66, 1.27, 12.04], [3.57, 3.97, 12.04], [0.0, 0.0, 13.04], [2.62, 2.62, 13.04], [1.27, 3.57, 14.03], [3.97, 1.66, 14.03], [3.97, 4.28, 14.77], [1.27, 0.95, 14.77], [0.0, 2.62, 15.77], [2.62, 0.0, 15.77], [3.57, 1.35, 16.76], [1.66, 3.89, 16.76], [4.28, 3.89, 17.5], [0.95, 1.35, 17.5], [2.62, 2.62, 18.5], [0.0, 0.0, 18.5], [3.89, 0.95, 19.49], [1.35, 4.28, 19.49], [1.46, 1.73, 20.48], [3.94, 3.63, 20.04], [2.74, 10.38, 21.21], [0.1, 2.83, 21.25], [0.88, 4.26, 22.25], [4.33, 1.11, 22.25], [1.07, 2.08, 24.26], [3.74, 3.72, 22.54], [10.39, 0.19, 24.04], [2.83, 2.59, 25.31], [-0.24, 4.55, 25.63], [6.13, 0.88, 25.9], [4.13, 9.18, 6.6], [1.11, 6.54, 6.6], [2.62, 7.86, 7.61], [10.48, 5.24, 7.41], [3.88, 6.18, 8.45], [1.35, 9.54, 8.45], [1.39, 6.95, 9.36], [3.85, 8.78, 9.36], [2.62, 5.24, 10.26], [10.48, 7.86, 10.32], [0.95, 9.24, 11.27], [4.29, 6.48, 11.27], [1.66, 6.51, 12.04], [3.57, 9.21, 12.04], [0.0, 5.24, 13.04], [2.62, 7.86, 13.04], [1.27, 8.81, 14.03], [3.97, 6.9, 14.03], [3.97, 9.52, 14.77], [1.27, 6.19, 14.77], [0.0, 7.86, 15.77], [2.62, 5.24, 15.77], [3.57, 6.59, 16.76], [1.66, 9.13, 16.76], [4.28, 9.13, 17.5], [0.95, 6.59, 17.5], [2.62, 7.86, 18.5], [0.0, 5.24, 18.5], [3.89, 6.19, 19.49], [1.35, 9.52, 19.49], [1.28, 6.91, 20.07], [3.94, 8.81, 20.11], [2.6, 5.29, 21.2], [0.21, 8.01, 21.29], [0.85, 9.69, 22.21], [4.28, 6.32, 22.26], [1.36, 6.93, 22.56], [3.91, 9.04, 22.68], [10.44, 5.75, 23.79], [2.54, 7.58, 25.61], [9.56, 9.65, 25.94], [5.76, 5.93, 25.68], [9.37, 3.94, 6.6], [6.35, 1.3, 6.6], [7.86, 2.62, 7.61], [5.24, 0.0, 7.41], [9.12, 0.94, 8.45], [6.59, 4.3, 8.45], [6.63, 1.71, 9.36], [9.09, 3.54, 9.36], [7.86, 0.0, 10.26], [5.24, 2.62, 10.32], [6.19, 4.0, 11.27], [9.53, 1.24, 11.27], [6.9, 1.27, 12.04], [8.81, 3.97, 12.04], [5.24, 0.0, 13.04], [7.86, 2.62, 13.04], [6.51, 3.57, 14.03], [9.21, 1.66, 14.03], [9.21, 4.28, 14.77], [6.51, 0.95, 14.77], [5.24, 2.62, 15.77], [7.86, 0.0, 15.77], [8.81, 1.35, 16.76], [6.9, 3.89, 16.76], [9.52, 3.89, 17.5], [6.19, 1.35, 17.5], [7.86, 2.62, 18.5], [5.24, 0.0, 18.5], [9.13, 0.95, 19.49], [6.59, 4.28, 19.49], [6.53, 1.67, 20.29], [9.12, 3.59, 20.25], [7.88, 10.5, 21.19], [5.03, 2.6, 21.23], [6.43, 3.66, 22.22], [9.43, 1.58, 22.27], [6.92, 1.08, 23.06], [8.88, 4.3, 22.98], [5.24, 10.34, 23.94], [7.92, 2.69, 23.42], [6.93, 3.63, 24.92], [8.95, 1.83, 24.96], [9.37, 9.18, 6.6], [6.35, 6.54, 6.6], [7.86, 7.86, 7.61], [5.24, 5.24, 7.41], [9.12, 6.18, 8.45], [6.59, 9.54, 8.45], [6.63, 6.95, 9.36], [9.09, 8.78, 9.36], [7.86, 5.24, 10.26], [5.24, 7.86, 10.32], [6.19, 9.24, 11.27], [9.53, 6.48, 11.27], [6.9, 6.51, 12.04], [8.81, 9.21, 12.04], [5.24, 5.24, 13.04], [7.86, 7.86, 13.04], [6.51, 8.81, 14.03], [9.21, 6.9, 14.03], [9.21, 9.52, 14.77], [6.51, 6.19, 14.77], [5.24, 7.86, 15.77], [7.86, 5.24, 15.77], [8.81, 6.59, 16.76], [6.9, 9.13, 16.76], [9.52, 9.13, 17.5], [6.19, 6.59, 17.5], [7.86, 7.86, 18.5], [5.24, 5.24, 18.5], [9.13, 6.19, 19.49], [6.59, 9.52, 19.49], [6.51, 6.95, 20.3], [9.21, 8.85, 20.28], [7.81, 5.29, 21.15], [5.06, 7.84, 21.36], [6.45, 8.97, 22.24], [9.19, 6.91, 22.21], [6.76, 6.22, 23.0], [8.81, 9.43, 23.12], [5.14, 4.85, 23.78], [7.73, 7.84, 23.41], [6.58, 8.66, 24.94], [8.63, 6.88, 24.95], [7.91, 8.78, 36.79], [9.66, 7.04, 34.96], [7.91, 8.77, 33.3], [9.66, 7.02, 31.63], [7.93, 8.97, 29.77], [9.52, 6.86, 28.55], [8.13, 8.41, 26.06], [0.93, 8.78, 36.79], [2.67, 7.04, 34.96], [0.93, 8.77, 33.3], [2.67, 7.02, 31.63], [0.89, 8.9, 29.77], [2.67, 7.21, 28.15], [0.34, 8.52, 26.59], [4.42, 8.78, 36.79], [6.17, 7.04, 34.96], [4.42, 8.77, 33.3], [6.16, 7.02, 31.63], [4.44, 8.94, 29.73], [6.3, 6.95, 28.55], [5.3, 7.69, 25.88], [7.91, 5.29, 36.79], [9.66, 3.54, 34.96], [7.91, 5.28, 33.3], [9.66, 3.53, 31.63], [7.95, 5.27, 30.21], [9.52, 3.64, 28.32], [7.58, 5.34, 25.75], [0.93, 5.29, 36.79], [2.67, 3.54, 34.96], [0.93, 5.28, 33.3], [2.67, 3.53, 31.63], [1.06, 5.23, 29.9], [2.7, 3.25, 28.03], [1.08, 5.31, 26.63], [4.42, 5.29, 36.79], [6.17, 3.54, 34.96], [4.42, 5.28, 33.3], [6.16, 3.53, 31.63], [4.27, 5.25, 29.92], [6.31, 3.68, 28.62], [4.35, 5.28, 26.73], [7.91, 1.8, 36.79], [9.66, 0.05, 34.96], [7.91, 1.79, 33.3], [9.66, 0.04, 31.63], [7.91, 1.61, 29.75], [9.53, 0.15, 27.56], [7.5, 2.16, 26.08], [0.93, 1.8, 36.79], [2.67, 0.05, 34.96], [0.93, 1.79, 33.3], [2.67, 0.04, 31.63], [0.89, 1.62, 29.64], [2.74, -0.14, 27.23], [-0.02, 2.78, 25.56], [4.42, 1.8, 36.79], [6.17, 0.05, 34.96], [4.42, 1.79, 33.3], [6.16, 0.04, 31.63], [4.45, 1.67, 29.79], [6.17, 10.43, 27.56], [4.9, 2.04, 26.58]], "largest_force_eV_per_A": 0.049}, "notes_on_the_results": {"warnings": ["The joined cell has rearranged, moving an atom of F in CaZnF₄ by 2.5 Å and an atom of Li in Li by 1.6 Å, and another search could end elsewhere.", "The crystals have begun to react or mix, and the values include that. These atoms have lost at least half of their shortest bonds to their own crystal, and are bonded to the other: 2 Zn of CaZnF₄ (from F to Li) and 4 F of CaZnF₄ (from Zn to Li)."]}, "run_times": ["structure search with the learned potential PET-MAD and D3 (231 atoms): 714 s on 16 vCPUs (AMD EPYC).", "r²SCAN+rVV10 potentials and edges of a bulk crystal in our DFT code (12 atoms): 9 s on 16 vCPUs (AMD EPYC).", "HSE06 band edges of a bulk crystal in our DFT code (12 atoms): 11 s on 16 vCPUs (AMD EPYC).", "r²SCAN+rVV10 relaxation of a slab in our DFT code, 2 runs (168 to 231 atoms): 321 to 803 s each on 16 vCPUs (Intel Xeon).", "r²SCAN+rVV10 single point of a slab in our DFT code (231 atoms): 333 s on 60 vCPUs (AMD EPYC).", "r²SCAN+rVV10 single point of a slab in our DFT code, 2 runs (63 to 168 atoms): 25 to 319 s each on 16 vCPUs (Intel Xeon).", "r²SCAN+rVV10 relaxation of a slab in our DFT code (63 atoms): 128 s on 16 vCPUs (Intel Xeon)."]}